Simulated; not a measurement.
{"reaction": "Ru(CH2CHCHCH2)(PhEt) + F → Ru(cyclo[C(CHCH3)CHCHCHCHCH])(CH2CHCHCH2) + HF", "what": "Abstraction in the gas: F takes H from C.", "abbreviations": {"PhEt": "ethylbenzene, C8H10", "CH2CHCHCH2": "butadiene"}, "about": "One reaction of two uncharged molecules in the gas. The first is a precursor for atomic layer or chemical vapour deposition, a fragment of one or the product of its earlier exchanges, and the other a co-reactant, etchant, by-product or radical that it may meet. Such reactions run where doses overlap, and are only analogues of those on a surface. The reaction was listed by rule, so the same pair may react faster in another way, and its molecules may never have been made. Each is taken as a monomer, though some, such as BH3 and many of Al's, dimerise. Formulas show which atoms are joined, and no multiple bonds.", "method": {"program": "PySCF 2.15.1, in Gaussian basis sets with density fitting. Elements beyond Kr have scalar-relativistic core potentials, and lighter ones no relativity.", "search": "The learned potential OrbMol-v2 searched each molecule's shapes, conformers and spins. It sought the path from random guesses with the bonds half made, and by drawing the free molecules together, and followed each saddle down on both sides. Isomers of one complex are taken to interconvert freely.", "structures": "The lowest few forms of each molecule and the lowest path's saddles were relaxed in ωB97X-D3(BJ), in def2-TZVP with def2-SVP on C and H. So were that path's intermediates, and the reactants' complex and the deepest one where the potential binds them by over 34 kJ/mol, in one whole spin. That functional also gave the harmonic vibrations (by finite differences), the dipoles, the Mayer bond orders and the Hirshfeld charges, whose free atoms are spherical, spin-restricted Hartree–Fock ones.", "energies": "Single points on those structures in def2-TZVPD, with no counterpoise correction. ωB97M-V is the main method, and each molecule has the spin that is lowest in it. Open shells are unrestricted, and so is a singlet saddle, pair's complex or molecule with a partly filled d shell, where ωB97X-D3(BJ) finds that lower. Those states were tested for stability only in that functional, from which the others start. The d⁰ molecules of Cr, Ru and Os were tested too, unless a doubt says otherwise, but are taken as open shells only where all four functionals prefer that by 8 kJ/mol or more, since exact exchange favours it. Other singlet molecules are restricted and untested. r²SCAN has no exact exchange, and usually puts barriers too low. Spin–orbit coupling is left out, but for the levels of free O, OH and halogen atoms, which are from separate first-order PBE0 runs in our DFT code.", "thermal_terms": "Ideal gases at 1 bar, of rigid rotors with unscaled harmonic vibrations, each in one conformer. The entropy of modes under about 100 cm⁻¹ is damped by Grimme's formula. All the methods share these terms.", "rates": "Transition-state theory from the free reactants over each saddle, with Eckart's tunnelling. That is in series with their meeting, as hard spheres 5 Å across, and with the products' parting, by detailed balance with such a meeting (or for a single product, with its falling apart at kT/h). They're forward rates, in the limit of high pressure, with any complex in a steady state. An error of 10 kJ/mol changes one eightfold at 300 °C. The shared entropies' error can be tenfold too, and isn't in the spread."}, "known_errors": ["Against measurements on small molecules, ωB97M-V missed three of our five marks. Its reaction enthalpies are off by 7 kJ/mol on average (8%) in 27 cases with no transition metal, which passed, and by 20 (24%) in 14 with one, which missed. Its 16 rates of abstraction are off threefold on average, which passed. Its 12 other rates are off twentyfold, and their changes between like cases by 106%, which missed. The worst are its only two of transition metals: Ti(NMe2)4 with NH3 is ten million times too slow, for no known reason, and Fe(CO)4 with H2, which changes spin, 20,000 times too fast. Its 20 activation energies are off by 7 kJ/mol (42%), which missed. In that order CCSD(T), which lacks that Ti case, is off by 6%, 16%, elevenfold, eightfold and 21%. Four more cases have no calculated rate. Nearly all the rates are of silanes and germanes, and none is of Mo, W, Ru, Rh or Ir, nor of an exchange between centres, a silylation, an addition to an oxo or a transfer of O.", "In 47 random cases with a rate, most of them small, a separate search from other random starts gave one over ten times higher in 1 (2%), by 300,000 times, and over ten times lower in 2.", "DFT refines only the potential's lowest saddle for a stage, unless that fails. "], "molecules": {"Ru(CH2CHCHCH2)(PhEt)": {"spin": "singlet", "reacting_bonds": ["C–H 1.10 Å, order 0.94"], "charges_e": ["Ru +0.32", "C -0.07"], "dipole_D": 2.41, "symmetry_number": 1}, "F": {"spin": "doublet", "dipole_D": 0.0, "symmetry_number": 1}, "Ru(cyclo[C(CHCH3)CHCHCHCHCH])(CH2CHCHCH2)": {"spin": "doublet", "charges_e": ["Ru +0.33"], "dipole_D": 1.99, "symmetry_number": 1}, "HF": {"spin": "singlet", "reacting_bonds": ["F–H 0.93 Å, order 0.97"], "charges_e": ["F -0.22"], "dipole_D": 1.9, "symmetry_number": 1}}, "reaction_enthalpy_at_298_K_kJ_mol": {"ωB97M-V": -183.1, "PW6B95-D3(BJ)": -194.6, "PBE0-D3(BJ)": -191.0, "r²SCAN-D4": -205.9, "range": "22.8 kJ/mol, 12% of their mean size", "signs": "agree"}, "of_which_zero_point_kJ_mol": -12.6, "reaction_entropy_at_298_K_J_mol_K": 21.2, "ωB97M-V_reaction_free_energy_at_1_bar_kJ_mol": {"100 °C": -191.3, "200 °C": -193.9, "300 °C": -196.6, "400 °C": -199.3}, "paths": [{"whole_spin": "doublet", "tries": 200, "path": "The lowest that one search found. A lower one may exist.", "another_search": "Those tries were in two searches, and the other's path is 0.0 powers of ten slower at 300 °C in ωB97M-V.", "stages": [{"saddle_between": "the reactants' complex and the products' complex, by descents on the potential, whose saddle is like this one", "imaginary_mode_cm-1": "1285i", "enthalpy_over_the_free_reactants_at_298_K_kJ_mol": {"ωB97M-V": -179.0, "PW6B95-D3(BJ)": -183.8, "PBE0-D3(BJ)": -179.4, "r²SCAN-D4": -205.2, "range": "26.2 kJ/mol, 14% of their mean size", "signs": "agree"}, "of_which_zero_point_kJ_mol": -12.5, "entropy_at_298_K_J_mol_K": -122.3, "parting": ["C–H 1.36 Å, order 0.50"], "forming": ["F–H 1.19 Å, order 0.43"], "other_bonds_between_the_two": ["Ru–F 2.72 Å, order 0.18"], "charge_on_the_first_reactants_atoms_e": 0.35, "spin_on_them": 0.93, "structure_Å": "Ru 0.00 0.00 0.00; C 1.53 1.07 1.07; H 2.06 0.60 1.90; H 2.17 1.41 0.25; C 0.27 1.65 1.33; H -0.17 1.62 2.34; C -0.57 2.04 0.24; H -1.61 2.30 0.46; C -0.13 1.85 -1.09; H -0.87 1.97 -1.89; H 0.91 2.00 -1.38; C 1.00 -2.55 -3.52; H 1.91 -2.79 -4.10; H 0.60 -1.62 -3.95; H 0.27 -3.36 -3.71; C 1.36 -2.39 -2.05; H 1.92 -1.16 -1.89; H 2.11 -3.10 -1.68; C 0.32 -2.12 -1.10; C -0.90 -1.45 -1.46; H -1.11 -1.26 -2.51; C -1.89 -1.11 -0.49; H -2.82 -0.65 -0.83; C -1.65 -1.32 0.88; H -2.40 -1.03 1.63; C -0.39 -1.81 1.28; H -0.14 -1.89 2.34; C 0.59 -2.14 0.31; H 1.58 -2.48 0.65; F 2.17 -0.02 -1.64"}], "lowest_complexes_found": [{"what": "the reactants' complex", "enthalpy_over_the_free_reactants_at_298_K_kJ_mol": {"ωB97M-V": -243.4, "PW6B95-D3(BJ)": -240.1, "PBE0-D3(BJ)": -233.9, "r²SCAN-D4": -259.9, "range": "26.0 kJ/mol, 11% of their mean size", "signs": "agree"}, "entropy_at_298_K_J_mol_K": -92.1, "parting": ["C–H 1.10 Å, order 0.94"], "forming": ["F–H 4.00 Å, order 0.00"], "other_bonds_between_the_two": ["Ru–F 1.94 Å, order 0.57"], "charge_on_the_first_reactants_atoms_e": 0.37, "spin_on_them": 0.95}]}], "rates": {"°C": [100, 200, 300, 400], "log10_rate_constant_cm3_per_molecule_and_s": {"ωB97M-V": [-9.3, -9.2, -9.2, -9.2], "PW6B95-D3(BJ)": [-9.3, -9.2, -9.2, -9.2], "PBE0-D3(BJ)": [-9.3, -9.2, -9.2, -9.2], "r²SCAN-D4": [-9.3, -9.2, -9.2, -9.2], "range": [0.0, 0.0, 0.0, 0.0]}, "ωB97M-V_log10_chance_per_collision": [0.0, 0.0, 0.0, 0.0], "ωB97M-V_limited_at_300_°C_by": "the reactants' meeting, so this is only a ceiling, and the need to line up can make the real rate far lower", "ωB97M-V_tunnelling_factor_at_the_highest_saddle": [1.0, 1.0, 1.0, 1.0]}, "doubts": ["Some of these results are doubtful; see the notes after them."], "notes_on_the_results": {"doubts": ["Its highest saddle lies below the free reactants in electronic energy, where transition-state theory overstates the rate. No barrier was sought on the way into the complex before it."]}, "run_times": ["search over shapes, conformers and spins, with the learned potential OrbMol-v2, 2 runs (28 to 29 atoms): 125 to 184 s each on 16 vCPUs (AMD EPYC, Intel Xeon).", "ωB97X-D3(BJ) relaxations and vibrations, and single points in four functionals, in PySCF, 2 runs (28 to 29 atoms): 4,377 to 9,138 s each on 8 vCPUs (AMD EPYC).", "ωB97X-D3(BJ) relaxations and vibrations, and single points in four functionals, in PySCF, 2 runs (1 to 2 atoms): 7 to 10 s each on 4 vCPUs (AMD EPYC, Intel Xeon).", "search over shapes, conformers and spins, with the learned potential OrbMol-v2 (2 atoms): 12 s on 4 vCPUs (AMD EPYC).", "search for a reaction's path, with the learned potential OrbMol-v2, 2 runs (30 atoms): 752 to 1,207 s each on 16 vCPUs (AMD EPYC, Intel Xeon).", "ωB97X-D3(BJ) saddle search and vibrations, and single points in four functionals, in PySCF (30 atoms): 3,435 s on 16 vCPUs (AMD EPYC).", "ωB97X-D3(BJ) relaxation of a complex, its vibrations, and single points in four functionals, in PySCF, 2 runs (30 atoms): 9,130 to 9,997 s each on 16 vCPUs (AMD EPYC, Intel Xeon).", "ωB97X-D3(BJ) single points along a path, and a saddle search from its top, in PySCF (30 atoms): 19,215 s on 16 vCPUs (Intel Xeon)."]}